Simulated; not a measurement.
{"series": "Light impurities in Ni₃Si, at Ni vacancies", "what_changes": "the guest", "about": "These values are gathered from the members' own records, and the series may have further members that aren't given here. A pair of members is compared in the methods that have both. The methods disagree on it if two put it in opposite orders, each by more than any stated margin, and it's otherwise too close to tell if one is within that margin. Signs are counted likewise. A percentage is null where the mean size is within the margin. Agreement between methods doesn't show that they're right.", "quantities": [{"quantity": "the static solution energy from the guest's element, with the removed atom going to its own pure element, in eV", "methods_and_checks": ["Calculated in VASP, in an ideal crystal, at r²SCAN's structures, which began from learned potentials' searches. The other methods are single points. We found no sound measurement for this sort of guest and host, so these values are unchecked."], "members": [{"member": "H", "note": "The guest's element is taken as H₂ gas. Its own record lists a doubt.", "r²SCAN": 1.0, "r²SCAN+rVV10": 1.05, "PBEsol": 0.97, "RPBE": 1.09}, {"member": "He", "note": "The guest's element is taken as He gas. Its own record lists a doubt.", "r²SCAN": 3.75, "r²SCAN+rVV10": 3.81, "PBEsol": 3.74, "RPBE": 3.59}, {"member": "B", "note": "The guest's element is taken as α-rhombohedral B. Its own record lists a doubt.", "r²SCAN": 1.03, "r²SCAN+rVV10": 1.03, "PBEsol": 0.97, "RPBE": 1.05}, {"member": "C", "note": "The guest's element is taken as diamond, which is not its standard state. Its own record lists a doubt.", "r²SCAN": 2.6, "r²SCAN+rVV10": 2.7, "PBEsol": 2.62, "RPBE": 2.4}, {"member": "N", "note": "The guest's element is taken as N₂ gas. Its own record lists a doubt.", "r²SCAN": 2.68, "r²SCAN+rVV10": 2.66, "PBEsol": 2.51, "RPBE": 2.87}, {"member": "O", "note": "The guest's element is taken as O₂ gas. Its own record lists a doubt.", "r²SCAN": 1.13, "r²SCAN+rVV10": 1.11, "PBEsol": 1.27, "RPBE": 1.34}, {"member": "F", "note": "The guest's element is taken as F₂ gas. Its own record lists a doubt.", "r²SCAN": 1.04, "r²SCAN+rVV10": 1.05, "PBEsol": 1.32, "RPBE": 1.23}, {"member": "P", "note": "The guest's element is taken as P₂ gas, which is not its standard state. That vacancy isn't a plain one: with the guest a host atom takes another element's site. Its own record lists a doubt.", "r²SCAN": -0.56, "r²SCAN+rVV10": -0.74, "PBEsol": -0.89, "RPBE": -0.2}, {"member": "S", "note": "The guest's element is taken as S₂ gas, which is not its standard state. That vacancy isn't a plain one: with the guest a host atom takes another element's site. Its own record lists a doubt.", "r²SCAN": 1.62, "r²SCAN+rVV10": 1.45, "PBEsol": 1.2, "RPBE": 1.78}, {"member": "Cl", "note": "The guest's element is taken as Cl₂ gas. Its own record lists a doubt.", "r²SCAN": 4.0, "r²SCAN+rVV10": 3.89, "PBEsol": 3.64, "RPBE": 3.91}, {"member": "Ar", "note": "The guest's element is taken as Ar gas. In the lowest interstitial at least one of the host's atoms has left its own site, which may take a high barrier. The values assume that such an atom stays near, though it may go off altogether and leave the guest with a vacancy. By the quicker settings, the guest in the undisturbed crystal lies about 0.8 eV higher, and would have a higher solution energy, a stronger binding to vacancies and perhaps a lower barrier, by up to that much. That vacancy isn't a plain one: with the guest a host atom takes another element's site. Its own record lists a doubt.", "r²SCAN": 8.74, "r²SCAN+rVV10": 8.67, "PBEsol": 8.5, "RPBE": 8.55}, {"member": "Br", "note": "The guest's element is taken as Br₂ gas, which is not its standard state. That vacancy isn't a plain one: with the guest a host atom takes another element's site. Its own record lists a doubt.", "r²SCAN": 4.8, "r²SCAN+rVV10": 4.65, "RPBE": 4.71}, {"member": "I", "note": "The guest's element is taken as I₂ gas, which is not its standard state. In the lowest interstitial at least one of the host's atoms has left its own site, which may take a high barrier. The values assume that such an atom stays near, though it may go off altogether and leave the guest with a vacancy. That vacancy isn't a plain one: with the guest a host atom takes another element's site. Its own record lists a doubt.", "r²SCAN": 5.07, "r²SCAN+rVV10": 4.86, "PBEsol": 4.46, "RPBE": 4.91}]}, {"quantity": "the static binding energy of an interstitial guest to the vacancy, positive where they attract, in eV", "methods_and_checks": ["Calculated in VASP, in an ideal crystal, at r²SCAN's structures, which began from learned potentials' searches. The other methods are single points. We found no sound measurement for this sort of guest and host, so these values are unchecked."], "members": [{"member": "H", "note": "Its own record lists a doubt.", "r²SCAN": 0.46, "r²SCAN+rVV10": 0.47, "PBEsol": 0.43, "RPBE": 0.4}, {"member": "He", "note": "Its own record lists a doubt.", "r²SCAN": 2.97, "r²SCAN+rVV10": 3.03, "PBEsol": 2.96, "RPBE": 2.9}, {"member": "B", "note": "Its own record lists a doubt.", "r²SCAN": 1.49, "r²SCAN+rVV10": 1.61, "PBEsol": 1.54, "RPBE": 1.17}, {"member": "C", "note": "Its own record lists a doubt.", "r²SCAN": 0.53, "r²SCAN+rVV10": 0.55, "PBEsol": 0.47, "RPBE": 0.42}, {"member": "N", "note": "Its own record lists a doubt.", "r²SCAN": 0.88, "r²SCAN+rVV10": 0.9, "PBEsol": 0.85, "RPBE": 0.82}, {"member": "O", "note": "Its own record lists a doubt.", "r²SCAN": 1.45, "r²SCAN+rVV10": 1.5, "PBEsol": 1.52, "RPBE": 1.39}, {"member": "F", "note": "Its own record lists a doubt.", "r²SCAN": 2.26, "r²SCAN+rVV10": 2.33, "PBEsol": 2.36, "RPBE": 2.13}, {"member": "P", "note": "That vacancy isn't a plain one: with the guest a host atom takes another element's site. Its own record lists a doubt.", "r²SCAN": 4.13, "r²SCAN+rVV10": 4.33, "PBEsol": 4.28, "RPBE": 3.43}, {"member": "S", "note": "That vacancy isn't a plain one: with the guest a host atom takes another element's site. Its own record lists a doubt.", "r²SCAN": 3.58, "r²SCAN+rVV10": 3.75, "PBEsol": 3.64, "RPBE": 2.96}, {"member": "Cl", "note": "Its own record lists a doubt.", "r²SCAN": 4.15, "r²SCAN+rVV10": 4.31, "PBEsol": 4.27, "RPBE": 3.69}, {"member": "Ar", "note": "In the lowest interstitial at least one of the host's atoms has left its own site, which may take a high barrier. The values assume that such an atom stays near, though it may go off altogether and leave the guest with a vacancy. By the quicker settings, the guest in the undisturbed crystal lies about 0.8 eV higher, and would have a higher solution energy, a stronger binding to vacancies and perhaps a lower barrier, by up to that much. That vacancy isn't a plain one: with the guest a host atom takes another element's site. Its own record lists a doubt.", "r²SCAN": 4.67, "r²SCAN+rVV10": 4.86, "PBEsol": 4.81, "RPBE": 4.05}, {"member": "Br", "note": "That vacancy isn't a plain one: with the guest a host atom takes another element's site. Its own record lists a doubt.", "r²SCAN": 4.55, "r²SCAN+rVV10": 4.74, "PBEsol": 4.68, "RPBE": 3.94}, {"member": "I", "note": "In the lowest interstitial at least one of the host's atoms has left its own site, which may take a high barrier. The values assume that such an atom stays near, though it may go off altogether and leave the guest with a vacancy. That vacancy isn't a plain one: with the guest a host atom takes another element's site. Its own record lists a doubt.", "r²SCAN+rVV10": 4.6, "PBEsol": 4.57, "RPBE": 3.73}]}]}